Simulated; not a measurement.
{"formula": "Cu3Cr8GeS16", "space_group": "R3m", "property": "altermagnetism and spin splitting", "method": {"name": "r²SCAN", "program": "dft", "known_error": "Its classing of a given order agreed with a second analysis for all 137 antiferromagnets in our tests, so it is as sure as the calculated order and structure."}, "notes": ["These values belong to the calculated collinear order, which may well not be the real one, and another order would have others.", "The remaining notes are on the crystal's structure and ground state.", "Without a U, r²SCAN can turn an insulating sulfide or selenide with moments into a metal, as r²SCAN did GaV₄S₈ in our tests, though most such metals had no gap in HSE06 either.", "r²SCAN can give a metal moments that are too large, or that the real one lacks, and can choose the wrong order."], "caution": "The crystal's structure or ground state is in some doubt; see the notes after the results.", "structure": {"cell": {"a": 7.016, "c": 34.208}, "sites": [["Cu", "3a", 0, 0, 0], ["Cu", "3a", 0, 0, 0.1247], ["Cu", "3a", 0, 0, 0.5003], ["Cr", "3a", 0, 0, 0.3154], ["Cr", "3a", 0, 0, 0.8107], ["Cr", "9b", 0.1617, 0.8383, 0.8935], ["Cr", "9b", 0.1632, 0.8368, 0.3967], ["Ge", "3a", 0, 0, 0.6251], ["S", "3a", 0, 0, 0.1918], ["S", "3a", 0, 0, 0.4341], ["S", "3a", 0, 0, 0.6912], ["S", "3a", 0, 0, 0.9329], ["S", "9b", 0.1574, 0.8426, 0.2692], ["S", "9b", 0.1571, 0.8429, 0.7688], ["S", "9b", 0.1771, 0.8229, 0.0223], ["S", "9b", 0.1775, 0.8225, 0.5209]], "relaxed_in": "r²SCAN", "starting_structure": "a guess, made by putting other elements into another crystal's structure, and relaxing or resizing it with learned potentials"}, "values": {"is_altermagnet": false, "largest_spin_moment_within_a_sphere_μB": 2.75}, "ground_state": {"method": "r²SCAN", "program": "dft", "energy_above_hull_meV_per_atom": 0, "magnetic_order": "antiferromagnetic", "kind_of_order_is_decided_in_this_method": false}, "notes_on_the_results": {"notes": ["In the calculated order, spins are parallel out to 3.61 Å, and opposed in all of the Cr1–Cr3 pairs at 3.68 Å. An element's sites are numbered as they come in the structure. The real crystal's pattern can be another.", "It isn't an altermagnet, since a translation takes one spin's atoms to the other's, which makes the two spins' bands the same at every k-point. None of the orders that were searched is one.", "The remaining notes are on the crystal's structure and ground state.", "The magnetic order is undecided, since the lowest states are too close to rank with confidence."]}}